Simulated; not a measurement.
{"formula": "VW3B4", "space_group": "Pmm2", "property": "plasma frequency and Fermi velocity", "method": {"name": "r²SCAN", "program": "The DFT code and BoltzTraP2 26.3.1", "known_error": "In our tests on 28 metals, its plasma frequencies missed the measured ones by 13% in the median and were mostly too high, most of all in the magnets Fe and FeSn, at 1.7 and 2.6 times the measured."}, "notes": ["BoltzTraP2 interpolated the bands from 1089 irreducible k-points. The sums over the Fermi surface are at 300 K, without spin–orbit coupling. The plasma frequency is Drude's, unscreened. All electrons are taken to have one mean free path λ, which isn't calculated. Correlations that make electrons heavier are left out."], "structure": {"cell": {"a": 3.058, "b": 3.136, "c": 8.354}, "sites": [["V", "1a", 0, 0, 0], ["W", "1b", 0, 0.5, 0.4978], ["W", "1c", 0.5, 0, 0.2847], ["W", "1d", 0.5, 0.5, 0.7938], ["B", "1a", 0, 0, 0.7106], ["B", "1b", 0, 0.5, 0.1954], ["B", "1c", 0.5, 0, 0.5847], ["B", "1d", 0.5, 0.5, 0.0753]], "relaxed_in": "r²SCAN", "starting_structure": "a guess, made by putting other elements into another crystal's structure, and relaxing or resizing it with learned potentials"}, "values": {"plasma_frequency_eV": 6.24, "rms_fermi_velocity_1e5_m_per_s": 6.1, "resistivity_times_mean_free_path_1e-16_ohm_m2": 8.42, "lowest_plasma_frequency_eV": 5.7, "highest_plasma_frequency_eV": 6.84, "resistivity_times_mean_free_path_along_best_axis_1e-16_ohm_m2": 6.67, "resistivity_times_mean_free_path_along_worst_axis_1e-16_ohm_m2": 9.84}, "ground_state": {"method": "r²SCAN", "program": "dft", "energy_above_hull_meV_per_atom": 7, "magnetic_order": "none"}, "notes_on_the_results": {"notes": ["The plasma frequency is 6.84 eV along a, 6.14 along c and 5.70 along b, with a root mean square of 6.24. On their own k-mesh, these sums have 0.40 states per eV and atom at the Fermi level.", "The resistivity times λ is 6.67 × 10⁻¹⁶ Ω m² along a, 9.56 along c and 9.84 along b, with a harmonic mean of 8.42."]}, "run_times": {"this_property": ["r²SCAN single point with band energies (8 atoms, 616 k-points, bands at 168 k-points): 18 s on 4 vCPUs (AMD EPYC).", "r²SCAN single point with band energies, 4 runs (8 atoms, 616 k-points): from 10 s (bands at 320 k-points) to 17 s (bands at 1,089 k-points) on 16 vCPUs (AMD EPYC), summing to 51 s.", "BoltzTraP2, band interpolation and Boltzmann transport, 3 runs (8 atoms): from 11 s (7 bands, 168 irreducible k-points) to 16 s (7 bands, 1,089 irreducible k-points) on 4 vCPUs (AMD EPYC), summing to 40 s.", "Together these used 17 vCPU-minutes."]}}